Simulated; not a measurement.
{"series": "Ordered monolayers: O–H* + R–Si(OH)₃ → O–Si(OH)₂R* + H₂O; hydroxylated monoclinic ZrO₂(-111), with 4.5 bridging OH per nm²; 2.25 molecules per nm²", "what_changes": "the tail", "about": "These values are gathered from the members' own records, and the series may have further members that aren't given here. A pair of members is compared in the methods that have both. The methods disagree on it if two put it in opposite orders, each by more than any stated margin, and it's otherwise too close to tell if one is within that margin. Signs are counted likewise. A percentage is null where the mean size is within the margin. Agreement between methods doesn't show that they're right.", "quantities": [{"quantity": "the energy of the equation, per molecule, in eV", "methods_and_checks": ["Plane-wave PAW DFT in VASP 6.6.1, at 0 K with no vibrations. rev-vdW-DF2 relaxed the structures, and r²SCAN+rVV10, optB88-vdW and BEEF-vdW are single points on those. These calculations missed our marks against measured monolayers, as their changes of work function are off by 69 to 87%, mostly too negative, and their energies are unchecked. A second, harder search of 55 random layers found a packing over 0.1 eV lower for 3 of them, by up to 0.3 eV (16%). It moved their changes of work function, which depend strongly on the packing, by about 0.14 eV (12%) on average, and by up to 1.6 eV."], "members": [{"member": "R = butyl", "note": "Protons moved as it relaxed. In each cell the molecules have given 1 to the face, where by the equation they give none. The values are of the relaxed structure. Protons have made water of 1 of the face's own O in each cell, which stays in the layer. One of the face's O has moved by 1.0 Å under the layer, and the values include that change of the face.", "rev-vdW-DF2": -1.75, "r²SCAN+rVV10": -1.86, "optB88-vdW": -1.94, "BEEF-vdW": -1.38}, {"member": "R = phenyl", "note": "Protons moved as it relaxed. In each cell the molecules have given 1 to the face, where by the equation they give none. The values are of the relaxed structure. Protons have made water of 1 of the face's own O in each cell, which stays in the layer. One of the face's O has moved by 1.3 Å under the layer, and the values include that change of the face.", "rev-vdW-DF2": -1.76, "r²SCAN+rVV10": -1.85, "optB88-vdW": -1.96, "BEEF-vdW": -1.32}, {"member": "R = octyl", "note": "Protons moved as it relaxed. In each cell the molecules have given 1 to the face, where by the equation they give none. The values are of the relaxed structure. Protons have made water of 1 of the face's own O in each cell, which stays in the layer. One of the face's O has moved by 0.9 Å under the layer, and the values include that change of the face.", "rev-vdW-DF2": -2.0, "r²SCAN+rVV10": -2.09, "optB88-vdW": -2.31, "BEEF-vdW": -1.61}, {"member": "R = 1H,1H,2H,2H-perfluorodecyl", "note": "Protons moved as it relaxed. In each cell the molecules have given 1 to the face, where by the equation they give none. The values are of the relaxed structure. Protons have made water of 1 of the face's own O in each cell, which stays in the layer. One of the face's O has moved by 1.0 Å under the layer, and the values include that change of the face.", "rev-vdW-DF2": -2.18, "r²SCAN+rVV10": -2.43, "optB88-vdW": -2.68, "BEEF-vdW": -1.97}, {"member": "R = dodecyl", "note": "Protons moved as it relaxed. In each cell the molecules have given 1 to the face, where by the equation they give none. The values are of the relaxed structure. Protons have made water of 1 of the face's own O in each cell, which stays in the layer. One of the face's O has moved by 0.9 Å under the layer, and the values include that change of the face.", "rev-vdW-DF2": -2.32, "r²SCAN+rVV10": -2.43, "optB88-vdW": -2.77, "BEEF-vdW": -1.86}, {"member": "R = octadecyl", "note": "Protons moved as it relaxed. In each cell the molecules have given 1 to the face, where by the equation they give none. The values are of the relaxed structure. Protons have made water of 1 of the face's own O in each cell, which stays in the layer. One of the face's O has moved by 0.9 Å under the layer, and the values include that change of the face.", "rev-vdW-DF2": -2.83, "r²SCAN+rVV10": -2.96, "optB88-vdW": -3.5, "BEEF-vdW": -2.21}], "agreement": {"margin": 0.1, "all methods": {"on_each_member's_sign": {"agree": 6, "disagree": 0}, "on_each_pair's_order": {"agree": 13, "disagree": 1, "too_close_to_tell": 1}}, "r²SCAN+rVV10 against rev-vdW-DF2": {"on_each_member's_sign": {"agree": 6, "disagree": 0}, "on_each_pair's_order": {"agree": 13, "disagree": 0, "too_close_to_tell": 2}, "mean_difference": -0.13, "mean_absolute_difference_as_percent_of_the_mean_size": 6.1, "mean_absolute_difference_in_changes_between_members_as_percent_of_their_mean_size": 12.7}, "optB88-vdW against rev-vdW-DF2": {"on_each_member's_sign": {"agree": 6, "disagree": 0}, "on_each_pair's_order": {"agree": 13, "disagree": 0, "too_close_to_tell": 2}, "mean_difference": -0.387, "mean_absolute_difference_as_percent_of_the_mean_size": 18.1, "mean_absolute_difference_in_changes_between_members_as_percent_of_their_mean_size": 47.4}, "BEEF-vdW against rev-vdW-DF2": {"on_each_member's_sign": {"agree": 6, "disagree": 0}, "on_each_pair's_order": {"agree": 13, "disagree": 1, "too_close_to_tell": 1}, "mean_difference": 0.415, "mean_absolute_difference_as_percent_of_the_mean_size": 19.4, "mean_absolute_difference_in_changes_between_members_as_percent_of_their_mean_size": 32.6}}}, {"quantity": "the change of work function, in eV", "methods_and_checks": ["Plane-wave PAW DFT in VASP 6.6.1, at 0 K with no vibrations. rev-vdW-DF2 relaxed the structures, and r²SCAN+rVV10, optB88-vdW and BEEF-vdW are single points on those. These calculations missed our marks against measured monolayers, as their changes of work function are off by 69 to 87%, mostly too negative, and their energies are unchecked. A second, harder search of 55 random layers found a packing over 0.1 eV lower for 3 of them, by up to 0.3 eV (16%). It moved their changes of work function, which depend strongly on the packing, by about 0.14 eV (12%) on average, and by up to 1.6 eV."], "members": [{"member": "R = butyl", "note": "Protons moved as it relaxed. In each cell the molecules have given 1 to the face, where by the equation they give none. The values are of the relaxed structure. Protons have made water of 1 of the face's own O in each cell, which stays in the layer. One of the face's O has moved by 1.0 Å under the layer, and the values include that change of the face.", "rev-vdW-DF2": -0.7, "r²SCAN+rVV10": -0.65, "optB88-vdW": -0.7, "BEEF-vdW": -0.66}, {"member": "R = phenyl", "note": "Protons moved as it relaxed. In each cell the molecules have given 1 to the face, where by the equation they give none. The values are of the relaxed structure. Protons have made water of 1 of the face's own O in each cell, which stays in the layer. One of the face's O has moved by 1.3 Å under the layer, and the values include that change of the face.", "rev-vdW-DF2": -0.62, "r²SCAN+rVV10": -0.59, "optB88-vdW": -0.62, "BEEF-vdW": -0.58}, {"member": "R = octyl", "note": "Protons moved as it relaxed. In each cell the molecules have given 1 to the face, where by the equation they give none. The values are of the relaxed structure. Protons have made water of 1 of the face's own O in each cell, which stays in the layer. One of the face's O has moved by 0.9 Å under the layer, and the values include that change of the face.", "rev-vdW-DF2": -0.62, "r²SCAN+rVV10": -0.58, "optB88-vdW": -0.62, "BEEF-vdW": -0.58}, {"member": "R = 1H,1H,2H,2H-perfluorodecyl", "note": "Protons moved as it relaxed. In each cell the molecules have given 1 to the face, where by the equation they give none. The values are of the relaxed structure. Protons have made water of 1 of the face's own O in each cell, which stays in the layer. One of the face's O has moved by 1.0 Å under the layer, and the values include that change of the face.", "rev-vdW-DF2": 0.33, "r²SCAN+rVV10": 0.39, "optB88-vdW": 0.34, "BEEF-vdW": 0.38}, {"member": "R = dodecyl", "note": "Protons moved as it relaxed. In each cell the molecules have given 1 to the face, where by the equation they give none. The values are of the relaxed structure. Protons have made water of 1 of the face's own O in each cell, which stays in the layer. One of the face's O has moved by 0.9 Å under the layer, and the values include that change of the face.", "rev-vdW-DF2": -0.64, "r²SCAN+rVV10": -0.6, "optB88-vdW": -0.64, "BEEF-vdW": -0.6}, {"member": "R = octadecyl", "note": "Protons moved as it relaxed. In each cell the molecules have given 1 to the face, where by the equation they give none. The values are of the relaxed structure. Protons have made water of 1 of the face's own O in each cell, which stays in the layer. One of the face's O has moved by 0.9 Å under the layer, and the values include that change of the face.", "rev-vdW-DF2": -0.65, "r²SCAN+rVV10": -0.61, "optB88-vdW": -0.65, "BEEF-vdW": -0.61}], "agreement": {"margin": 0.3, "all methods": {"on_each_member's_sign": {"agree": 6, "disagree": 0}, "on_each_pair's_order": {"agree": 5, "disagree": 0, "too_close_to_tell": 10}}, "r²SCAN+rVV10 against rev-vdW-DF2": {"on_each_member's_sign": {"agree": 6, "disagree": 0}, "on_each_pair's_order": {"agree": 5, "disagree": 0, "too_close_to_tell": 10}, "mean_difference": 0.0433, "mean_absolute_difference_as_percent_of_the_mean_size": 7.3, "mean_absolute_difference_in_changes_between_members_as_percent_of_their_mean_size": 3.4}, "optB88-vdW against rev-vdW-DF2": {"on_each_member's_sign": {"agree": 6, "disagree": 0}, "on_each_pair's_order": {"agree": 5, "disagree": 0, "too_close_to_tell": 10}, "mean_difference": 0.00167, "mean_absolute_difference_as_percent_of_the_mean_size": 0.3, "mean_absolute_difference_in_changes_between_members_as_percent_of_their_mean_size": 1.0}, "BEEF-vdW against rev-vdW-DF2": {"on_each_member's_sign": {"agree": 6, "disagree": 0}, "on_each_pair's_order": {"agree": 5, "disagree": 0, "too_close_to_tell": 10}, "mean_difference": 0.0417, "mean_absolute_difference_as_percent_of_the_mean_size": 7.0, "mean_absolute_difference_in_changes_between_members_as_percent_of_their_mean_size": 1.0}}}]}